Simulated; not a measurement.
{"property": "nucleation of a metal on a surface: a small cluster, flat against heaped", "metal": "Cu", "atoms": 6, "substrate": "monolayer 1T-HfS₂", "series": ["Cu clusters on monolayer 1T-HfS₂, by the number of atoms", "Clusters of 6 atoms on monolayer 1T-HfS₂, by the metal", "Clusters of 6 Cu atoms, by the substrate"], "slab": "It's one free-standing layer. Its cell has 48 atoms.", "method": "Plane-wave PAW DFT, with a dipole correction, a 2×2 k-mesh and 0.03 eV of Gaussian smearing, from which the energies are extrapolated to none. r²SCAN+rVV10 (cutoff 450 eV) chose the structures. PBEsol (420 eV) and rev-vdW-DF2 (420 eV) relaxed those again wherever they give a value, with no wider search. Each of these has its own lattice constant. HSE06+D3(BJ) (420 eV) gives single points on r²SCAN+rVV10's structures. In the DFT code each final energy had a search for lower electronic states with collinear spins, which doesn't try every magnetic order. There is no spin–orbit, zero-point or thermal term, and no vibrations were calculated. The free atom is in each method's lowest state, which needn't be the real atom's.", "search": "The learned potentials PET-MAD-S v1.6.0 and PET-OMat-S v1.0.0 (with D3) and a third one relaxed 490 random, grown and altered starts, and any that split or came within 4.3 Å of its periodic image was dropped. r²SCAN+rVV10 at 450 eV on a 1×1 k-mesh shifted off Γ began to relax 21 of their low structures, and went on with 8, of which 4 had the full settings. A potential also chose some of the relaxations' steps, but every structure here ends on DFT's own forces (at most 0.06 eV/Å, or 0.08 in the other relaxed methods).", "definitions": "A cluster is heaped if an atom sits on top of others, or stands over 1.2 Å above one and clearly further from the slab, so an upright one counts. Any other is called flat, and can be tilted, puckered or even three-dimensional. Either may be a saddle. One under which a bond of the slab has parted counts apart, as reacted. Reactions, alloying and defects weren't searched for. But for their difference, the energies are of the lower of flat and heaped, and a positive binding is a gain.", "known_errors": "This method missed our own marks against measurements. In r²SCAN+rVV10, dimers' binding on metals had a median error of 47% (0.09 eV; always guessing the measured median gives 34%), too strong in 6 of 14, with the right sign in 10 of 11 changes over 0.1 eV. Lone atoms' binding, nearly all on metals, had a median error of 26% (0.53 eV; always guessing the measured median gives 15%), too strong in 21 of 26, with the right sign in 48 of 62 changes over 0.1 eV. Whether the flat cluster of six is the lower gave the observed wetting in 50 of 59 pairs, and wrongly said 'wets' in 9 and 'does not wet' in 0, while guessing that metals alone are wetted gets 50. No nitride, silica or passivated face was among these. A search of twice the effort from another seed, on 25 random pairs of this sort, ended over 0.1 eV lower for 8 of 129 structures and as much higher for 1 (by at most 1.2 eV, or 11% of that one's binding against free atoms). It found 6 forms that the first hadn't, and missed 3. With a denser mesh (and a metal one layer thicker) or a wider sheet, the binding per atom of 12 clusters of four against free atoms moved by at most 0.09 eV (2%). Heaped less flat moved by at most 0.11 eV (10% of its mean size), but for one case whose new search missed the lowest heap, by 2.0 eV.", "doubts": ["Some of these results are doubtful; see the notes after them."], "note": "Its flat form's atoms differ in height by 1.4 Å, so that form isn't a level layer.", "energies_eV": {"heaped less flat, for the whole cluster (positive if flat is lower)": {"r²SCAN+rVV10": -0.27, "PBEsol": -0.17, "rev-vdW-DF2": -0.28, "HSE06+D3(BJ)": -0.37}, "binding per atom, against lone adatoms": {"r²SCAN+rVV10": -0.14, "PBEsol": -0.39, "rev-vdW-DF2": -0.13, "HSE06+D3(BJ)": -0.05}, "binding of the last atom, against a lone adatom": {"r²SCAN+rVV10": 0.19, "PBEsol": -0.52, "rev-vdW-DF2": 0.11}, "energy per atom over the bulk metal": {"r²SCAN+rVV10": 1.36, "PBEsol": 1.19, "rev-vdW-DF2": 1.15}, "binding per atom, against free atoms": {"r²SCAN+rVV10": 2.78, "PBEsol": 2.89, "rev-vdW-DF2": 2.45, "HSE06+D3(BJ)": 2.38}, "binding against two clusters, of 4 and 2 atoms": {"r²SCAN+rVV10": 0.65, "PBEsol": -0.02, "rev-vdW-DF2": 0.52, "HSE06+D3(BJ)": 0.67}, "binding against two clusters, of 3 and 3 atoms": {"r²SCAN+rVV10": 1.06, "PBEsol": 0.77, "rev-vdW-DF2": 0.73}}, "agreement_on_the_sign": {"heaped less flat, for the whole cluster (positive if flat is lower)": "all 4 methods agree", "binding per atom, against lone adatoms": "all 4 methods agree"}, "structures_in_r²SCAN+rVV10": {"surface_cell_ang": [[14.53, 0.0], [7.27, 12.59]], "flat": {"shape": "three-dimensional", "raised_atoms": 0, "distances_between_neighbours_ang": [2.28, 2.36, 2.37, 2.39, 2.41, 2.42, 2.42, 2.43, 2.46], "each_atom's_nearest_in_the_slab_ang": ["S 2.30", "S 2.32", "S 2.21, S 2.31, S 2.33", "S 2.27", "S 2.22, S 2.40", "S 2.26"], "heights_over_the_clean_slab's_highest_atom_but_H_ang": [2.17, 2.15, 0.78, 1.92, 1.19, 2.19], "largest_move_of_a_slab_atom_but_H_ang": 0.16, "bader_charge_e": 1.28, "atoms'_Hirshfeld_moments_muB": [0.0, 0.0, 0.0, 0.0, 0.0, 0.0], "moment_of_the_cell_muB": 0.0, "work_function_eV": 4.64, "binding_within_the_cluster_lifted_off_and_frozen_eV": 11.08, "binding_of_that_frozen_cluster_to_the_slab_eV": 5.31, "distance_to_its_periodic_image_ang": 9.1, "atoms_from_its_middle_ang": ["Cu -1.10 0.10 0.44", "Cu -0.11 -2.11 0.42", "Cu 1.88 -2.03 -0.95", "Cu 0.21 2.08 0.19", "Cu -2.04 2.09 -0.54", "Cu 1.17 -0.13 0.46"], "nearest_slab_atoms_ang": ["S 3.69 -3.11 -1.60", "S -3.60 3.19 -1.67", "S 1.84 0.17 -1.69", "S 0.04 3.20 -1.77", "S -1.84 0.01 -1.74", "S -0.06 -3.11 -1.68", "Hf -1.81 2.17 -3.33", "Hf 3.67 -0.99 -3.16", "Hf 1.82 -4.15 -3.12", "Hf 0.01 -0.98 -3.22"]}, "heaped": {"shape": "three-dimensional", "raised_atoms": 2, "distances_between_neighbours_ang": [2.32, 2.33, 2.38, 2.39, 2.4, 2.42, 2.43, 2.47, 2.48, 2.56, 2.69, 2.89], "each_atom's_nearest_in_the_slab_ang": ["S 2.24, S 2.46", "S 3.72", "S 2.23", "S 2.28, S 2.36, S 2.52", "S 2.25, S 2.30", "S 3.83"], "heights_over_the_clean_slab's_highest_atom_but_H_ang": [1.39, 3.18, 1.89, 1.15, 1.1, 3.21], "largest_move_of_a_slab_atom_but_H_ang": 0.35, "bader_charge_e": 1.23, "atoms'_Hirshfeld_moments_muB": [0.0, 0.0, 0.0, 0.0, 0.0, 0.0], "moment_of_the_cell_muB": 0.0, "work_function_eV": 4.31, "binding_within_the_cluster_lifted_off_and_frozen_eV": 11.69, "binding_of_that_frozen_cluster_to_the_slab_eV": 4.97, "distance_to_its_periodic_image_ang": 10.9, "atoms_from_its_middle_ang": ["Cu 1.25 -0.10 -0.60", "Cu 0.38 1.27 1.19", "Cu -1.12 0.03 -0.10", "Cu -0.38 2.27 -0.83", "Cu -0.39 -2.20 -0.89", "Cu 0.26 -1.28 1.22"], "nearest_slab_atoms_ang": ["S -0.55 0.19 -2.24", "S 3.06 0.14 -1.90", "S 1.37 -3.03 -1.99", "S 1.28 3.25 -2.05", "S -2.27 -2.95 -1.99", "S -2.20 3.21 -2.02", "Hf -0.47 2.30 -3.76", "Hf 1.37 -0.94 -3.55", "Hf -0.47 -4.09 -3.44"]}}, "states_in_HSE06+D3(BJ)": {"flat": {"moment_of_the_cell_muB": -0.5, "work_function_eV": 4.49}, "heaped": {"moment_of_the_cell_muB": 0.5, "work_function_eV": 4.12}, "clean slab": {"band_edges_from_the_vacuum_on_a_3x3_mesh_through_Gamma_eV": [-7.02, -4.89]}, "D3's_part_of_heaped_less_flat_which_can_jump_with_coordination_eV": 0.14}, "lone_adatom": {"binding_against_the_free_atom_eV": {"r²SCAN+rVV10": 2.92, "PBEsol": 3.28, "rev-vdW-DF2": 2.59, "HSE06+D3(BJ)": 2.43}, "in_r²SCAN+rVV10": {"each_atom's_nearest_in_the_slab_ang": ["S 2.20, S 2.20, S 2.20"], "heights_over_the_clean_slab's_highest_atom_but_H_ang": [0.51], "largest_move_of_a_slab_atom_but_H_ang": 0.08, "bader_charge_e": 0.49, "atoms'_Hirshfeld_moments_muB": [0.0], "moment_of_the_cell_muB": 0.0, "work_function_eV": 4.91}}, "free_atom's_unpaired_electrons": {"r²SCAN+rVV10": 1.0, "PBEsol": 1.0, "rev-vdW-DF2": 1.0, "HSE06+D3(BJ)": 1.0}, "bulk_metal_cohesive_energy_eV": {"r²SCAN+rVV10": 4.14, "PBEsol": 4.08, "rev-vdW-DF2": 3.6}, "clean_slab_in_r²SCAN+rVV10": {"band_edges_from_the_vacuum_on_a_3x3_mesh_through_Gamma_eV": [-6.71, -5.08]}, "other_runs": "Those of the lone adatom, the clean slab and the other references are in this pair's record of two atoms, and each smaller cluster's in its own.", "notes_on_the_results": {"doubts": ["The program questioned the state or energy of the lone adatom in HSE06+D3(BJ) (excitonic_instability), the flat cluster in HSE06+D3(BJ) (excitonic_instability) and the heaped cluster in HSE06+D3(BJ) (excitonic_instability)."]}, "run_times": ["relaxations with a learned potential, and not DFT, 5 runs (54 atoms): 1 to 30 s each on one shared H100.", "search for a cluster's structures on the learned potential PET-MAD-S v1.6.0 (54 atoms): 338 s on 8 vCPUs (AMD EPYC).", "search for a cluster's structures on the learned potential PET-OMat-S v1.0.0 (54 atoms): 270 s on 8 vCPUs (AMD EPYC).", "r²SCAN+rVV10 points of a first look at a cluster, in the DFT code, 9 runs (54 atoms): 133 to 288 s each on 8 vCPUs (AMD EPYC, AMD EPYC 9755, Intel Xeon).", "r²SCAN+rVV10 points of a first look at a cluster (first steps chosen on PET-MAD-S v1.6.0, corrected to them), in the DFT code, 5 runs (54 atoms): 207 to 379 s each on 8 vCPUs (AMD EPYC, Intel Xeon).", "r²SCAN+rVV10 points of a first look at a cluster (first steps chosen on PET-OMat-S v1.0.0, corrected to them), in the DFT code, 7 runs (54 atoms): 142 to 410 s each on 8 vCPUs (AMD EPYC, Intel Xeon).", "r²SCAN+rVV10 points that relax a cluster, in the DFT code, 2 runs (54 atoms): 49 to 205 s each on 8 vCPUs (AMD EPYC, Intel Xeon).", "r²SCAN+rVV10 points that relax a cluster (first steps chosen on PET-OMat-S v1.0.0, corrected to them), in the DFT code, 2 runs (54 atoms): 71 to 74 s each on 8 vCPUs (Intel Xeon).", "r²SCAN+rVV10 points that relax a cluster (first steps chosen on PET-MAD-S v1.6.0, corrected to them), in the DFT code (54 atoms): 39 s on 8 vCPUs (AMD EPYC).", "r²SCAN+rVV10 points that relax a cluster, with the search for lower states, in the DFT code (54 atoms): 312 s on 16 vCPUs (AMD EPYC).", "r²SCAN+rVV10 points that relax a cluster, with the search for lower states (first steps chosen on PET-OMat-S v1.0.0, corrected to them), in the DFT code, 3 runs (54 atoms): 345 to 951 s each on 16 vCPUs (AMD EPYC, AMD EPYC 9755).", "PBEsol points that relax a cluster, with the search for lower states, in the DFT code (54 atoms): 216 s on 16 vCPUs (Intel Xeon).", "rev-vdW-DF2 points that relax a cluster, with the search for lower states, in the DFT code (54 atoms): 336 s on 16 vCPUs (Intel Xeon).", "HSE06+D3(BJ) single point of a cluster on its slab, with the search for lower states, in the DFT code, 2 runs (54 atoms): 3,577 to 6,990 s each on 32 vCPUs (AMD EPYC, Intel Xeon).", "r²SCAN+rVV10 single points of a cluster lifted off its slab, with the search for lower states, in the DFT code, 2 runs (6 atoms): 180 to 223 s each on 8 vCPUs (AMD EPYC 9755, Intel Xeon).", "PBEsol points that relax a cluster, with the search for lower states (first steps chosen on PET-OMat-S v1.0.0, corrected to them), in the DFT code (54 atoms): 299 s on 16 vCPUs (AMD EPYC 9755).", "rev-vdW-DF2 points that relax a cluster, with the search for lower states (first steps chosen on PET-OMat-S v1.0.0, corrected to them), in the DFT code (54 atoms): 415 s on 16 vCPUs (Intel Xeon)."]}